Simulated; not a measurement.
{"series": "Adsorption of the compounds SiX4 on bare bixbyite Y₂O₃(111)", "what_changes": "the ligands", "about": "These values are gathered from the members' own records, and the series may have further members that aren't given here. A pair of members is compared in the methods that have both. The methods disagree on it if two put it in opposite orders, each by more than any stated margin, and it's otherwise too close to tell if one is within that margin. Signs are counted likewise. A percentage is null where the mean size is within the margin. Agreement between methods doesn't show that they're right.", "quantities": [{"quantity": "adsorption energy, in eV", "methods_and_checks": ["Plane-wave PAW DFT, with one adsorbate in a periodic slab's cell. A learned potential proposed the poses, r²SCAN+rVV10 relaxed the best, and the other functionals took its lowest structure, which they relaxed again on metals and left as it was elsewhere, so another form may be lower in them. Each value is for the lowest structure found in which the adsorbate stays whole, counted from the clean slab and the free adsorbate, and is negative for binding. A member that reacted in every start, or in effect in its lowest structure, is missing. Reactions weren't searched for and no barrier was calculated, so a member with no remark on a lower product may be only metastable too. Members can also differ in their cell, as each one's coverage shows, and unlike surfaces in their slab's thickness and in how fully they're ended."], "members": [{"member": "SiH4", "note": "0.5 per nm²; Si bonded to the surface's O at 1.80 Å; its class is unchecked against measurements", "r²SCAN+rVV10": -0.82, "rev-vdW-DF2": -0.61, "RPBE-D3": -0.49, "HSE06-D3": -0.98, "ωB97M-V": -0.81}, {"member": "SiF4", "note": "0.5 per nm²; F bonded to the surface's Y at 2.28 Å; the search also met a lower product of a reaction, at -3.06 eV in r²SCAN+rVV10; its class is unchecked against measurements", "r²SCAN+rVV10": -2.46, "rev-vdW-DF2": -2.06, "RPBE-D3": -1.67, "HSE06-D3": -2.49, "ωB97M-V": -2.52}, {"member": "SiCl4", "note": "0.5 per nm²; Cl bonded to the surface's Y at 3.07 Å; the search also met a lower product of a reaction, at -4.10 eV in r²SCAN+rVV10; its class is unchecked against measurements", "r²SCAN+rVV10": -0.77, "rev-vdW-DF2": -0.64, "RPBE-D3": -0.56, "HSE06-D3": -0.96, "ωB97M-V": -0.81}, {"member": "SiMe4", "note": "0.5 per nm²; C bonded to the surface's Y at 3.02 Å; its class is unchecked against measurements", "r²SCAN+rVV10": -0.8, "rev-vdW-DF2": -0.64, "RPBE-D3": -0.76, "HSE06-D3": -0.98, "ωB97M-V": -0.84}, {"member": "Si(OEt)4", "note": "0.5 per nm²; O bonded to the surface's Y at 2.40 Å; its class is unchecked against measurements", "r²SCAN+rVV10": -3.0, "rev-vdW-DF2": -2.57, "RPBE-D3": -2.39, "HSE06-D3": -3.25, "ωB97M-V": -3.16}], "agreement": {"margin": 0.05, "all methods": {"on_each_member's_sign": {"agree": 5, "disagree": 0}, "on_each_pair's_order": {"agree": 7, "disagree": 0, "too_close_to_tell": 3}}, "rev-vdW-DF2 against r²SCAN+rVV10": {"on_each_member's_sign": {"agree": 5, "disagree": 0}, "on_each_pair's_order": {"agree": 7, "disagree": 0, "too_close_to_tell": 3}, "mean_difference": 0.266, "mean_absolute_difference_as_percent_of_the_mean_size": 16.9, "mean_absolute_difference_in_changes_between_members_as_percent_of_their_mean_size": 13.7}, "RPBE-D3 against r²SCAN+rVV10": {"on_each_member's_sign": {"agree": 5, "disagree": 0}, "on_each_pair's_order": {"agree": 7, "disagree": 0, "too_close_to_tell": 3}, "mean_difference": 0.396, "mean_absolute_difference_as_percent_of_the_mean_size": 25.2, "mean_absolute_difference_in_changes_between_members_as_percent_of_their_mean_size": 31.0}, "HSE06-D3 against r²SCAN+rVV10": {"on_each_member's_sign": {"agree": 5, "disagree": 0}, "on_each_pair's_order": {"agree": 7, "disagree": 0, "too_close_to_tell": 3}, "mean_difference": -0.162, "mean_absolute_difference_as_percent_of_the_mean_size": 10.3, "mean_absolute_difference_in_changes_between_members_as_percent_of_their_mean_size": 7.7}, "ωB97M-V against r²SCAN+rVV10": {"on_each_member's_sign": {"agree": 5, "disagree": 0}, "on_each_pair's_order": {"agree": 7, "disagree": 0, "too_close_to_tell": 3}, "mean_difference": -0.058, "mean_absolute_difference_as_percent_of_the_mean_size": 3.9, "mean_absolute_difference_in_changes_between_members_as_percent_of_their_mean_size": 5.9}}}]}